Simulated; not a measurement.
{"formula": "VMoP2", "space_group": "Pmc2_1", "property": "plasma frequency and Fermi velocity", "method": {"name": "r²SCAN", "program": "The DFT code and BoltzTraP2 26.3.1", "known_error": "In our tests on 28 metals, its plasma frequencies missed the measured ones by 13% in the median and were mostly too high, most of all in the magnets Fe and FeSn, at 1.7 and 2.6 times the measured."}, "notes": ["BoltzTraP2 interpolated the bands from 165 irreducible k-points. The sums over the Fermi surface are at 300 K, without spin–orbit coupling. The plasma frequency is Drude's, unscreened. All electrons are taken to have one mean free path λ, which isn't calculated. Correlations that make electrons heavier are left out.", "These are the figures of the magnetic order that is given, and can change much with that order."], "caution": "The crystal's structure or ground state is in some doubt; see the notes after the results.", "values": {"plasma_frequency_eV": 1.77, "rms_fermi_velocity_1e5_m_per_s": 1.9, "resistivity_times_mean_free_path_1e-16_ohm_m2": 31.7, "lowest_plasma_frequency_eV": 1.42, "highest_plasma_frequency_eV": 2.15, "resistivity_times_mean_free_path_along_best_axis_1e-16_ohm_m2": 22.9, "resistivity_times_mean_free_path_along_worst_axis_1e-16_ohm_m2": 45.1}, "structure": {"cell": {"a": 3.229, "b": 6.188, "c": 5.622}, "sites": [["V", "2a", 0, 0.0584, 0], ["Mo", "2b", 0.5, 0.4384, 0.0164], ["P", "2a", 0, 0.3111, 0.3163], ["P", "2b", 0.5, 0.1774, 0.6985]], "relaxed_in": "r²SCAN", "starting_structure": "a guess, made by putting other elements into another crystal's structure, and relaxing or resizing it with learned potentials"}, "ground_state": {"method": "r²SCAN", "program": "dft", "energy_above_hull_meV_per_atom": 59, "magnetic_order": "antiferromagnetic"}, "notes_on_the_results": {"notes": ["The plasma frequency is 2.15 eV along c, 1.67 along a and 1.42 along b, with a root mean square of 1.77. On their own k-mesh, these sums have 0.46 states per eV and atom at the Fermi level.", "The resistivity times λ is 22.9 × 10⁻¹⁶ Ω m² along c, 34.8 along a and 45.1 along b, with a harmonic mean of 31.7.", "The remaining notes are on the crystal's structure and ground state.", "The crystal lies 59 meV per atom above another structure of this formula, one from our own calculations in space group P6_3/mmc.", "Only some starts reach its moments, and DFT often gives such a metal moments that the real one lacks, so this one's may not be real."]}, "run_times": {"this_property": ["r²SCAN single point with band energies, 3 runs (16 atoms, 420 k-points, spin-polarised): from 59 s (bands at 72 k-points) to 3.1 min (bands at 320 k-points) on 16 vCPUs (Intel Xeon), summing to 5.8 min.", "BoltzTraP2, band interpolation and Boltzmann transport, 2 runs (16 atoms): 4 s (16 bands, 72 irreducible k-points) and 4 s (14 bands, 165 irreducible k-points) on 4 vCPUs (Intel Xeon).", "Together these used 94 vCPU-minutes."]}}